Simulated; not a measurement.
{"step": "CH2OH* → CHOH* + H*", "face": "Rh(211)", "method": "r²SCAN+rVV10 single points in two plane-wave PAW programs, our DFT code and VASP 6.6.1 (at 600 eV, mostly on its GW or hard potentials, with real-space projectors and from a rough start in RPBE), on a saddle and the minima on its two sides, as rev-vdW-DF2 made them from a learned potential's path. They share the slab of 72 atoms, the k-mesh and the smearing. Both values are without spin, so that they can be compared. rev-vdW-DF2 found no moment at the saddle, though r²SCAN may have a lower, magnetic state. The minima needn't be the lowest states of the reactants and products, and a star marks what is adsorbed. This tests the programs, and says nothing of the functional's own error.", "bonded": {"before": "C to 2 Rh; H to 1 Rh", "top": "C to 2 Rh; H to 1 Rh", "after": "C to 2 Rh; H to 2 Rh"}, "top_above_the_minimum_before_it_eV": {"our DFT code": 0.067, "VASP": 0.067, "difference": "0.000 eV, of values near zero"}, "top_above_the_minimum_after_it_eV": {"our DFT code": 0.687, "VASP": 0.689, "difference": "0.002 eV, 0.3% of their mean size"}, "run_times": ["r²SCAN+rVV10 single point on a slab in our DFT code, with a search for lower electronic states, 3 runs (77 atoms): 302 to 399 s each on 16 vCPUs (AMD EPYC, Intel Xeon)."]}